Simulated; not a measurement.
{"series": "Diffusion of Be along grain boundaries of Ru (hcp)", "what_changes": "the boundary", "about": "These values are gathered from the members' own records, and the series may have further members that aren't given here. A pair of members is compared in the methods that have both. The methods disagree on it if two put it in opposite orders, each by more than any stated margin, and it's otherwise too close to tell if one is within that margin. Signs are counted likewise. A percentage is null where the mean size is within the margin. Agreement between methods doesn't show that they're right.", "quantities": [{"quantity": "activation energy in the easiest direction, in eV", "methods_and_checks": ["r²SCAN forms and saddles in the DFT code, from a learned potential's search, with the other methods as single points on those structures, scaled to their own lattices. They're at 0 K, with one defect in a small periodic cell. Each activation energy counts from the lowest state in its own cell, so a boundary that binds the mover can have a higher one than the crystal and still carry more. H, B, C, N and O were made to travel only as interstitials. This sort missed its lab check, of activation energies in metals. Differences between guests in one metal were off by 0.41 eV, or 148% of their measured size. Differences between metals' self-diffusion were off by 0.50 eV, or 54% of their measured size. Most guests' measurements are of the triple product, which includes segregation, and were compared with the route's top over the guest in the perfect crystal. The median of three of our higher-energy boundaries stood for a polycrystal. Each was taken in its easiest direction, though a real polycrystal needs the harder ones too."], "members": [{"member": "(10-11)[1-210] symmetric tilt boundary", "r²SCAN": 3.35, "PBEsol": 3.48, "RPBE": 3.14}, {"member": "(11-22)[1-100] symmetric tilt boundary", "r²SCAN": 2.76, "PBEsol": 2.89, "RPBE": 2.6}, {"member": "(10-12)[1-210] symmetric tilt boundary", "r²SCAN": 2.23, "PBEsol": 2.34, "RPBE": 2.09}, {"member": "(11-21)[1-100] symmetric tilt boundary", "r²SCAN": 3.05, "PBEsol": 3.22, "RPBE": 2.83}, {"member": "Σ7 (21-30)[0001] symmetric tilt boundary", "r²SCAN": 1.41, "PBEsol": 1.54, "RPBE": 1.34}], "agreement": {"margin": 0.05, "all methods": {"on_each_member's_sign": {"agree": 5, "disagree": 0}, "on_each_pair's_order": {"agree": 10, "disagree": 0}}, "PBEsol against r²SCAN": {"on_each_member's_sign": {"agree": 5, "disagree": 0}, "on_each_pair's_order": {"agree": 10, "disagree": 0}, "mean_difference": 0.134, "mean_absolute_difference_as_percent_of_the_mean_size": 5.2, "mean_absolute_difference_in_changes_between_members_as_percent_of_their_mean_size": 2.6}, "RPBE against r²SCAN": {"on_each_member's_sign": {"agree": 5, "disagree": 0}, "on_each_pair's_order": {"agree": 10, "disagree": 0}, "mean_difference": -0.16, "mean_absolute_difference_as_percent_of_the_mean_size": 6.2, "mean_absolute_difference_in_changes_between_members_as_percent_of_their_mean_size": 7.9}}}, {"quantity": "segregation energy of the lowest state, in eV (negative where it's bound)", "methods_and_checks": ["r²SCAN forms and saddles in the DFT code, from a learned potential's search, with the other methods as single points on those structures, scaled to their own lattices. They're at 0 K, with one defect in a small periodic cell. Each activation energy counts from the lowest state in its own cell, so a boundary that binds the mover can have a higher one than the crystal and still carry more. H, B, C, N and O were made to travel only as interstitials. This sort missed its lab check, of activation energies in metals. Differences between guests in one metal were off by 0.41 eV, or 148% of their measured size. Differences between metals' self-diffusion were off by 0.50 eV, or 54% of their measured size. Most guests' measurements are of the triple product, which includes segregation, and were compared with the route's top over the guest in the perfect crystal. The median of three of our higher-energy boundaries stood for a polycrystal. Each was taken in its easiest direction, though a real polycrystal needs the harder ones too."], "members": [{"member": "(10-11)[1-210] symmetric tilt boundary"}, {"member": "(11-22)[1-100] symmetric tilt boundary"}, {"member": "(10-12)[1-210] symmetric tilt boundary"}, {"member": "(11-21)[1-100] symmetric tilt boundary"}, {"member": "Σ7 (21-30)[0001] symmetric tilt boundary", "r²SCAN": -1.31, "PBEsol": -1.41, "RPBE": -1.23}]}, {"quantity": "activation energy in the easiest direction less the perfect crystal's, in eV", "methods_and_checks": ["r²SCAN forms and saddles in the DFT code, from a learned potential's search, with the other methods as single points on those structures, scaled to their own lattices. They're at 0 K, with one defect in a small periodic cell. Each activation energy counts from the lowest state in its own cell, so a boundary that binds the mover can have a higher one than the crystal and still carry more. H, B, C, N and O were made to travel only as interstitials. This sort missed its lab check, of activation energies in metals. Differences between guests in one metal were off by 0.41 eV, or 148% of their measured size. Differences between metals' self-diffusion were off by 0.50 eV, or 54% of their measured size. Most guests' measurements are of the triple product, which includes segregation, and were compared with the route's top over the guest in the perfect crystal. The median of three of our higher-energy boundaries stood for a polycrystal. Each was taken in its easiest direction, though a real polycrystal needs the harder ones too."], "members": [{"member": "(10-11)[1-210] symmetric tilt boundary", "r²SCAN": -0.14, "PBEsol": -0.15, "RPBE": -0.16}, {"member": "(11-22)[1-100] symmetric tilt boundary", "r²SCAN": -0.73, "PBEsol": -0.74, "RPBE": -0.71}, {"member": "(10-12)[1-210] symmetric tilt boundary", "r²SCAN": -1.26, "PBEsol": -1.28, "RPBE": -1.22}, {"member": "(11-21)[1-100] symmetric tilt boundary", "r²SCAN": -0.44, "PBEsol": -0.4, "RPBE": -0.47}, {"member": "Σ7 (21-30)[0001] symmetric tilt boundary", "r²SCAN": -2.08, "PBEsol": -2.08, "RPBE": -1.96}], "agreement": {"margin": 0.05, "all methods": {"on_each_member's_sign": {"agree": 5, "disagree": 0}, "on_each_pair's_order": {"agree": 10, "disagree": 0}}, "PBEsol against r²SCAN": {"on_each_member's_sign": {"agree": 5, "disagree": 0}, "on_each_pair's_order": {"agree": 10, "disagree": 0}, "mean_difference": 0.0, "mean_absolute_difference_as_percent_of_the_mean_size": 1.7, "mean_absolute_difference_in_changes_between_members_as_percent_of_their_mean_size": 2.8}, "RPBE against r²SCAN": {"on_each_member's_sign": {"agree": 5, "disagree": 0}, "on_each_pair's_order": {"agree": 10, "disagree": 0}, "mean_difference": 0.026, "mean_absolute_difference_as_percent_of_the_mean_size": 4.9, "mean_absolute_difference_in_changes_between_members_as_percent_of_their_mean_size": 7.7}}}, {"quantity": "activation energy of that mover's dilute flux in the easiest direction less the perfect crystal's, in eV (with the segregation energy counted)", "methods_and_checks": ["r²SCAN forms and saddles in the DFT code, from a learned potential's search, with the other methods as single points on those structures, scaled to their own lattices. They're at 0 K, with one defect in a small periodic cell. Each activation energy counts from the lowest state in its own cell, so a boundary that binds the mover can have a higher one than the crystal and still carry more. H, B, C, N and O were made to travel only as interstitials. This sort missed its lab check, of activation energies in metals. Differences between guests in one metal were off by 0.41 eV, or 148% of their measured size. Differences between metals' self-diffusion were off by 0.50 eV, or 54% of their measured size. Most guests' measurements are of the triple product, which includes segregation, and were compared with the route's top over the guest in the perfect crystal. The median of three of our higher-energy boundaries stood for a polycrystal. Each was taken in its easiest direction, though a real polycrystal needs the harder ones too."], "members": [{"member": "(10-11)[1-210] symmetric tilt boundary"}, {"member": "(11-22)[1-100] symmetric tilt boundary"}, {"member": "(10-12)[1-210] symmetric tilt boundary", "r²SCAN": -2.39, "PBEsol": -2.45, "RPBE": -2.26}, {"member": "(11-21)[1-100] symmetric tilt boundary"}, {"member": "Σ7 (21-30)[0001] symmetric tilt boundary", "r²SCAN": -3.38, "PBEsol": -3.49, "RPBE": -3.19}]}]}